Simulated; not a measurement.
{"series": "Wet etching of GeH₂(SiH₃)–SiH₃ by H₂O₂, as an oxidant", "what_changes": "the number of explicit waters", "about": "These values are gathered from the members' own records, and the series may have further members that aren't given here. A pair of members is compared in the methods that have both. The methods disagree on it if two put it in opposite orders, each by more than any stated margin, and it's otherwise too close to tell if one is within that margin. Signs are counted likewise. A percentage is null where the mean size is within the margin. Agreement between methods doesn't show that they're right.", "quantities": [{"quantity": "the free-energy barrier at 25 °C, in kJ/mol, as the largest rise from the separate reactants, their complex or an intermediate", "methods_and_checks": ["Each cluster is a free molecule, whose name gives the bond that breaks after a dash, or as atoms 1 and 2 of its SMILES, and one step's rate isn't a film's etch rate. The functionals' values are def2-TZVPD single points by PySCF 2.15.1, in SMD water unless another continuum is named, on B3LYP-D4's structures, which a learned potential proposed, and with B3LYP-D4's vibrations. Any CCSD(T) is Psi4 1.11's DLPNO, with MP2's correction to the basis limit and ωB97M-V's solvation. The separate reactants are the cluster alone, and the etchant with its waters, each at 1 mol/L but for water, which is pure. Every method's barrier is along the path whose top is the lowest found by ωB97M-V, though it may start from a minimum beside that path, and every method's highest free energy is on that same path, which needn't be the lowest by the other methods. These calculations missed their check against measurements. ωB97M-V's barriers are 13 kJ/mol (17%) off on average for molecules in water, and order 49 of 53 clearly different pairs rightly, but its differences are about as far off as the measured ones are large. Against films' etch rates it's 27 kJ/mol (30%) off for Si, Ge and their compounds, and 44 (54%) too low for metals' oxides. It orders only 24 of 35 clear pairs of films rightly, and wrongly makes nitride faster than silica in dilute HF, and Ge slower than Si in H₂O₂.", "In our oxidations by peroxides, ωB97M-V is on average 14 kJ/mol (about 12% of the barrier) above CCSD(T) at 100 highest saddles whose O–O is over 1.7 Å, by up to 49, but on average level with it at 292 shorter ones. So a barrier with a long O–O is probably too high, and its choice between two mechanisms with unlike O–O lengths is unreliable.", "The products' complex is the lowest oxidised form that was found, which may lie further steps beyond the last saddle."], "members": [{"member": "no further water molecules", "note": "Oxidation in one step. Its record lists a doubt.", "ωB97M-V": 159.0, "LC-ωPBE-D3(BJ)": 172.5, "ωB97M-V in C-PCM": 169.0}, {"member": "1 further water molecule", "note": "Oxidation in several steps.", "ωB97M-V": 140.3, "PBE0-D3(BJ)": 141.3, "r²SCAN-D4": 134.3, "LC-ωPBE-D3(BJ)": 151.7, "CCSD(T)": 151.7, "ωB97M-V in C-PCM": 151.4}, {"member": "2 further water molecules", "note": "Oxidation in several steps.", "ωB97M-V": 147.1, "PBE0-D3(BJ)": 132.4, "r²SCAN-D4": 110.4, "LC-ωPBE-D3(BJ)": 167.6, "CCSD(T)": 150.9, "ωB97M-V in C-PCM": 154.8}, {"member": "3 further water molecules", "note": "Oxidation in several steps.", "ωB97M-V": 131.7, "PBE0-D3(BJ)": 115.7, "r²SCAN-D4": 87.9, "LC-ωPBE-D3(BJ)": 148.8, "CCSD(T)": 133.8, "ωB97M-V in C-PCM": 138.9}, {"member": "4 further water molecules", "note": "Oxidation in several steps.", "ωB97M-V": 120.1, "PBE0-D3(BJ)": 107.2, "r²SCAN-D4": 88.6, "LC-ωPBE-D3(BJ)": 134.1, "ωB97M-V in C-PCM": 130.9}, {"member": "6 further water molecules", "note": "Oxidation in several steps. Its record lists a doubt.", "ωB97M-V": 124.8, "LC-ωPBE-D3(BJ)": 149.9, "ωB97M-V in C-PCM": 137.8}]}, {"quantity": "the path's highest free energy above the separate reactants at 25 °C, in kJ/mol", "methods_and_checks": ["Each cluster is a free molecule, whose name gives the bond that breaks after a dash, or as atoms 1 and 2 of its SMILES, and one step's rate isn't a film's etch rate. The functionals' values are def2-TZVPD single points by PySCF 2.15.1, in SMD water unless another continuum is named, on B3LYP-D4's structures, which a learned potential proposed, and with B3LYP-D4's vibrations. Any CCSD(T) is Psi4 1.11's DLPNO, with MP2's correction to the basis limit and ωB97M-V's solvation. The separate reactants are the cluster alone, and the etchant with its waters, each at 1 mol/L but for water, which is pure. Every method's barrier is along the path whose top is the lowest found by ωB97M-V, though it may start from a minimum beside that path, and every method's highest free energy is on that same path, which needn't be the lowest by the other methods. These calculations missed their check against measurements. ωB97M-V's barriers are 13 kJ/mol (17%) off on average for molecules in water, and order 49 of 53 clearly different pairs rightly, but its differences are about as far off as the measured ones are large. Against films' etch rates it's 27 kJ/mol (30%) off for Si, Ge and their compounds, and 44 (54%) too low for metals' oxides. It orders only 24 of 35 clear pairs of films rightly, and wrongly makes nitride faster than silica in dilute HF, and Ge slower than Si in H₂O₂.", "In our oxidations by peroxides, ωB97M-V is on average 14 kJ/mol (about 12% of the barrier) above CCSD(T) at 100 highest saddles whose O–O is over 1.7 Å, by up to 49, but on average level with it at 292 shorter ones. So a barrier with a long O–O is probably too high, and its choice between two mechanisms with unlike O–O lengths is unreliable.", "The products' complex is the lowest oxidised form that was found, which may lie further steps beyond the last saddle."], "members": [{"member": "no further water molecules", "ωB97M-V": 159.0, "LC-ωPBE-D3(BJ)": 172.5, "ωB97M-V in C-PCM": 169.0}, {"member": "1 further water molecule", "ωB97M-V": 140.3, "PBE0-D3(BJ)": 141.3, "r²SCAN-D4": 134.3, "LC-ωPBE-D3(BJ)": 151.7, "CCSD(T)": 151.7, "ωB97M-V in C-PCM": 151.4}, {"member": "2 further water molecules", "ωB97M-V": 147.1, "PBE0-D3(BJ)": 132.4, "r²SCAN-D4": 110.4, "LC-ωPBE-D3(BJ)": 167.6, "CCSD(T)": 150.9, "ωB97M-V in C-PCM": 154.8}, {"member": "3 further water molecules", "ωB97M-V": 131.7, "PBE0-D3(BJ)": 115.7, "r²SCAN-D4": 87.9, "LC-ωPBE-D3(BJ)": 148.8, "CCSD(T)": 133.8, "ωB97M-V in C-PCM": 138.9}, {"member": "4 further water molecules", "ωB97M-V": 120.1, "PBE0-D3(BJ)": 107.2, "r²SCAN-D4": 88.6, "LC-ωPBE-D3(BJ)": 134.1, "ωB97M-V in C-PCM": 130.9}, {"member": "6 further water molecules", "ωB97M-V": 124.8, "LC-ωPBE-D3(BJ)": 149.9, "ωB97M-V in C-PCM": 137.8}]}]}